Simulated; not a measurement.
{"formula": "RaSr2Te3", "space_group": "P-3m1", "property": "band gap", "method": {"name": "HSE06, without phonons or spin–orbit coupling, but for the values that name the coupling", "program": "dft", "known_error": "In our tests on 150 semiconductors to which it gave 1 to 4 eV, HSE06 missed the measured gap by 0.3 eV on average, and was up to about 1 eV too narrow in ionic ones."}, "notes": ["The change that spin–orbit coupling makes to the gap is from HSE06 made self-consistent with it.", "In our tests on 16 gaps under 4 eV, HSE06 with the coupling was 0.2 eV narrower than measured on average, and it can be 1 eV narrower in an ionic crystal.", "The remaining notes are on the crystal's structure and ground state.", "Nearly all the compounds of Ra from which the hull is built are copies of like elements' compounds, so a missing competing phase is likelier than usual."], "values": {"band_gap_eV": 2.4, "gap_type": "indirect", "valence_top_at": "Γ", "conduction_bottom_at": "M", "least_direct_gap_eV": 3.01, "least_direct_gap_at": "M", "band_gap_with_spin_orbit_eV": 2.11, "least_direct_gap_with_spin_orbit_eV": 2.71}, "structure": {"cell": {"a": 4.835, "c": 11.899}, "sites": [["Ra", "1a", 0, 0, 0], ["Sr", "2d", "1/3", "2/3", 0.342], ["Te", "1b", 0, 0, 0.5], ["Te", "2d", "1/3", "2/3", 0.8152]], "relaxed_in": "r²SCAN+rVV10", "starting_structure": "a guess, made by putting other elements into another crystal's structure, with its cell estimated from like compounds, by learned potentials and a fit to DFT's volumes"}, "ground_state": {"method": "r²SCAN+rVV10", "program": "dft", "energy_above_hull_meV_per_atom": 15, "band_gap_eV": 2.03, "band_gap_with_spin_orbit_eV": 1.77, "magnetic_order": "none"}, "run_times": {"this_property": ["HSE06 single point with band energies (6 atoms, 50 k-points, bands at 1 k-point): 8 s on 16 vCPUs (AMD EPYC).", "HSE06 single point (6 atoms, 36 k-points): 8 s on 16 vCPUs (Intel Xeon).", "HSE06+SOC single point (6 atoms, 36 k-points): 1.8 min on 32 vCPUs (AMD EPYC).", "Together these used 62 vCPU-minutes."]}}